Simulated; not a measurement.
{"material": "Fm-3m SrCl₂(111) on P2/c LuTaO₄(010)", "family": "junctions of semiconductors and insulators", "design": {"substrate": "LuTaO4", "film": "SrCl2", "fit": 1}, "method": "One abrupt interface between two stoichiometric slabs in vacuum, at 0 K, with the film strained to the substrate. Indices are on the axes of each space group's standard setting. Each crystal was relaxed beforehand in r²SCAN+rVV10 in VASP. The learned potential PET-MAD ranked its faces and endings, and with D3 chose the arrangement, and but for magnetic metals and some other magnets set the film's thinning and inner displacements and each slab's far face, which DFT holds as they are. r²SCAN+rVV10 in our DFT code (PAW, 480 eV, dipole correction) relaxed up to 6 Å on each side of the interface, and the same atoms of each slab alone, for up to three pairs of endings. The values are those of the pair with the highest work of separation less the cost of its two cuts, which is the potential's less what the bare slabs gain in DFT. Band edges are those of the unstrained bulk crystals in HSE06, plus any spin–orbit shift from r²SCAN in VASP, lined up by the atoms' potentials in each slab's middle, and followed to the interface along any field there.", "check_against_measurements": {"summary": "The valence offsets were compared with published measurements on 103 pairs, whatever face was measured, and the conduction offsets on 40, many of them derived from measured gaps. They were 0.91 and 0.93 eV off (root mean square). Half of the valence offsets were within 0.38 eV, but 19 missed by over 1 eV, and the worst by 3.9 eV. Sorted afterwards, those with a face that is said to be made neutral by a partly filled plane, or with a warning of a field, did no better than predicting no change, and those with a gap of over 6 eV were about 1.2 eV off. The work and the dipole are unchecked. About a fifth of the library was added after this comparison: most of its magnets, ordered alloys and semimetals, every crystal of over 24 atoms, and those with Pr, Nd or a noble gas.", "properties": {"valence offset": {"bar": "missed, with a mean error in a change of 0.92 eV, against a bar of 0.35 and 1.76 for predicting no change", "least_change_taken_as_resolved": "0.95 eV"}, "conduction offset": {"bar": "missed, with a mean error in a change of 0.70 eV, against a bar of 0.35 and 1.42 for predicting no change", "least_change_taken_as_resolved": "0.95 eV"}}}, "known_limit": "Where our DFT code holds a lanthanide's 4f shell in the core, it uses pslibrary's PAW files with an added f projector. That projector was set by agreement with VASP, so a repeat in VASP isn't wholly independent. Our DFT code often warns that a k-mesh, which is shifted off Γ, lacks the crystal's symmetry. For 107 bulk crystals with that warning, the HSE06 gaps were within 0.1 eV of VASP's. Its effect on the slabs is untested.", "warnings": ["The 4f electrons of Lu are held in the core, as for a trivalent atom, by pslibrary's PAW files with an added f projector that was set by agreement with VASP.", "Nothing tests how far the two crystals would react in time, or whether this interface could be grown. Other faces, endings or oxygen contents can give very different values."], "substrate": {"formula": "LuTaO4", "space_group": "P2/c", "lattice_lengths_A": [5.021, 5.373, 5.188], "face": "(010)", "cells_in_the_ending": 1, "outer_planes_before_relaxing": "O₂, Lu at 0.8 Å, Ta at 1.2 Å, O₂ at 1.9 Å", "on_the_relaxed_bare_face": "each element's outermost atom lies at a depth of 0.0 Å for O, 1.0 Å for Lu and 1.1 Å for Ta", "hse06_gap_eV": 5.71, "r2scan_rvv10_gap_without_spin_orbit_coupling_eV": 4.63, "spin_orbit_coupling_included": true, "bare_ionisation_energy_eV": 8.83, "bare_electron_affinity_eV": 3.13}, "film": {"formula": "SrCl2", "space_group": "Fm-3m", "lattice_lengths_A": [6.962, 6.962, 6.962], "face": "(111)", "cells_in_the_ending": 1, "outer_planes_before_relaxing": "Cl, Sr at 1.0 Å, Cl at 2.0 Å", "on_the_relaxed_bare_face": "each element's outermost atom lies at a depth of 0.0 Å for Cl and 1.1 Å for Sr", "note": "The lattice lengths are the unstrained crystal's, and the bare levels the strained film's.", "hse06_gap_eV": 6.65, "r2scan_rvv10_gap_without_spin_orbit_coupling_eV": 5.85, "spin_orbit_coupling_included": true, "bare_ionisation_energy_eV": 8.11, "bare_electron_affinity_eV": 1.46}, "fit": "5 cells of SrCl₂(111) on 4 of LuTaO₄(010), with [10-1] along [100], in 103.6 Å² and 267 atoms; the film is strained by +2.1% and −3.3% in the plane and +1.0% along its normal", "values": {"valence_offset_eV": 0.64, "conduction_offset_eV": 1.58, "work_of_separation_J_per_m2": 0.33, "shortest_distance_across_A": 2.62, "interface_dipole_eV": -0.09, "alignment": "staggered (type II), with the lower conduction edge in LuTaO₄ and the higher valence edge in SrCl₂"}, "standard_errors": {}, "definitions": {"valence_offset_eV": "The film's valence edge less the substrate's.", "conduction_offset_eV": "The film's conduction edge less the substrate's.", "work_of_separation_J_per_m2": "The energy to part the interface into two relaxed slabs, with the film still strained.", "shortest_distance_across_A": "The shortest distance between an atom of the substrate and one of the film.", "interface_dipole_eV": "How far joining raises the film's levels against the substrate's, from where a common vacuum level puts them."}, "search": ["the learned potential PET-MAD, with D3's dispersion, relaxed 32 placings, and has a work of separation of 0.36 J/m² for this one", "LuTaO₄ ends, before relaxing and in one cell of its face, in O₂, Lu at 0.8 Å, Ta at 1.2 Å, O₂ at 1.9 Å", "SrCl₂ ends, before relaxing and in one cell of its face, in Cl, Sr at 1.0 Å, Cl at 2.0 Å"], "other_endings": [], "bonding": "shortest distance across 2.62 Å (Sr–O, the film's atom first); contacts within 1.17 times their covalent radii and 0.7 Å of both atoms' shortest: Sr–O 3.9 per nm² at 2.62–2.72 Å, Cl–Lu 3.9 per nm² at 2.64–3.29 Å", "structure": {"cell_A": [[5.021, 0.0, 0.0], [2.113, 20.645, 0.0], [0.0, 0.0, 56.0]], "symbols": "O O Lu Ta O O O O Ta Lu O O O O Lu Ta O O O O Ta Lu O O O O Lu Ta O O O O Ta Lu O O O O Lu Ta O O O O Ta Lu O O O O Lu Ta O O O O Ta Lu O O O O Lu Ta O O O O Ta Lu O O O O Lu Ta O O O O Ta Lu O O O O Lu Ta O O O O Ta Lu O O O O Lu Ta O O O O Ta Lu O O O O Lu Ta O O O O Ta Lu O O O O Lu Ta O O O O Ta Lu O O O O Lu Ta O O O O Ta Lu O O O O Lu Ta O O O O Ta Lu O O O O Lu Ta O O O O Ta Lu O O O O Lu Ta O O O O Ta Lu O O O O Lu Ta O O O O Ta Lu O O Cl Sr Cl Cl Sr Cl Cl Sr Cl Cl Sr Cl Cl Sr Cl Cl Sr Cl Cl Sr Cl Cl Sr Cl Cl Sr Cl Cl Sr Cl Cl Sr Cl Cl Sr Cl Cl Sr Cl Cl Sr Cl Cl Sr Cl Cl Sr Cl Cl Sr Cl Cl Sr Cl Cl Sr Cl Cl Sr Cl Cl Sr Cl Cl Sr Cl Cl Sr Cl Cl Sr Cl Cl Sr Cl", "substrate_atoms": 192, "positions_from_the_learned_potential_A": [[1.65, 2.39, 7.58], [3.64, 0.19, 7.58], [5.41, 3.87, 8.55], [2.64, 1.29, 8.67], [1.84, 5.21, 9.43], [3.97, 2.53, 9.44], [5.8, 20.61, 10.25], [1.6, 2.61, 10.25], [2.91, 3.87, 10.94], [5.15, 1.29, 11.3], [4.07, 3.03, 12.12], [1.74, 4.71, 12.12], [1.45, 2.11, 13.01], [3.83, 0.47, 13.01], [0.4, 3.87, 13.82], [2.64, 1.29, 14.2], [1.86, 5.16, 14.91], [3.95, 2.58, 14.91], [3.69, 0.0, 15.62], [1.6, 2.58, 15.62], [2.91, 3.87, 16.34], [5.15, 1.29, 16.71], [4.1, 3.05, 17.52], [1.72, 4.69, 17.52], [1.45, 2.11, 18.38], [3.83, 0.47, 18.38], [0.4, 3.87, 19.19], [2.64, 1.29, 19.57], [1.86, 5.16, 20.28], [3.95, 2.58, 20.28], [3.69, 0.0, 21.0], [1.6, 2.58, 21.0], [2.91, 3.87, 21.71], [5.15, 1.29, 22.09], [4.1, 3.05, 22.9], [1.72, 4.69, 22.9], [1.49, 2.11, 23.72], [3.87, 0.49, 23.77], [5.4, 3.83, 24.55], [2.65, 1.29, 24.91], [1.71, 5.21, 25.67], [3.86, 2.64, 25.68], [3.88, 0.02, 26.43], [1.46, 2.5, 26.3], [2.7, 3.83, 27.11], [5.07, 1.41, 27.54], [3.6, 2.84, 28.37], [1.37, 4.41, 28.22], [2.18, 7.56, 7.58], [4.16, 5.35, 7.58], [5.94, 9.03, 8.55], [3.17, 6.45, 8.67], [2.36, 10.37, 9.43], [4.5, 7.69, 9.44], [4.21, 5.13, 10.25], [2.12, 7.77, 10.25], [3.43, 9.03, 10.94], [5.68, 6.45, 11.3], [4.6, 8.2, 12.12], [2.27, 9.87, 12.12], [1.98, 7.27, 13.01], [4.36, 5.63, 13.01], [0.92, 9.03, 13.82], [3.17, 6.45, 14.2], [2.39, 10.32, 14.91], [4.48, 7.74, 14.91], [4.22, 5.16, 15.62], [2.12, 7.74, 15.62], [3.43, 9.03, 16.34], [5.68, 6.45, 16.71], [4.63, 8.21, 17.52], [2.24, 9.85, 17.52], [1.98, 7.27, 18.38], [4.36, 5.63, 18.38], [0.92, 9.03, 19.19], [3.17, 6.45, 19.57], [2.39, 10.32, 20.28], [4.48, 7.74, 20.28], [4.22, 5.16, 21.0], [2.12, 7.74, 21.0], [3.43, 9.03, 21.71], [5.68, 6.45, 22.09], [4.63, 8.21, 22.9], [2.24, 9.85, 22.9], [1.98, 7.28, 23.81], [4.31, 5.61, 23.85], [5.94, 9.04, 24.64], [3.14, 6.47, 25.02], [2.38, 10.35, 25.72], [4.44, 7.75, 25.68], [3.99, 5.24, 26.62], [2.06, 7.8, 26.49], [3.4, 9.05, 27.27], [5.65, 6.4, 27.41], [4.36, 7.87, 28.35], [2.41, 10.12, 28.39], [2.7, 12.72, 7.58], [4.69, 10.52, 7.58], [6.47, 14.2, 8.55], [3.7, 11.61, 8.67], [2.89, 15.53, 9.43], [5.03, 12.85, 9.44], [4.74, 10.29, 10.25], [2.65, 12.93, 10.25], [3.96, 14.19, 10.94], [6.21, 11.61, 11.3], [5.13, 13.36, 12.12], [2.79, 15.03, 12.12], [2.51, 12.43, 13.01], [4.89, 10.79, 13.01], [1.45, 14.19, 13.82], [3.7, 11.61, 14.2], [2.92, 15.48, 14.91], [5.01, 12.9, 14.91], [4.75, 10.32, 15.62], [2.65, 12.9, 15.62], [3.96, 14.19, 16.34], [6.21, 11.61, 16.71], [5.15, 13.37, 17.52], [2.77, 15.01, 17.52], [2.51, 12.43, 18.38], [4.89, 10.79, 18.38], [1.45, 14.19, 19.19], [3.7, 11.61, 19.57], [2.92, 15.48, 20.28], [5.01, 12.9, 20.28], [4.75, 10.32, 21.0], [2.65, 12.9, 21.0], [3.96, 14.19, 21.71], [6.21, 11.61, 22.09], [5.15, 13.37, 22.9], [2.77, 15.01, 22.9], [2.52, 12.43, 23.8], [4.86, 10.78, 23.84], [6.47, 14.19, 24.61], [3.67, 11.61, 25.0], [2.93, 15.56, 25.66], [4.92, 12.93, 25.67], [4.74, 10.31, 26.56], [2.5, 13.02, 26.45], [3.9, 14.24, 27.15], [6.15, 11.67, 27.54], [4.65, 13.05, 28.3], [3.14, 15.47, 28.34], [3.23, 17.88, 7.58], [5.22, 15.68, 7.58], [7.0, 19.36, 8.55], [4.22, 16.77, 8.67], [1.31, 0.05, 9.43], [5.56, 18.02, 9.44], [5.27, 15.45, 10.25], [3.18, 18.09, 10.25], [4.49, 19.35, 10.94], [6.74, 16.77, 11.3], [5.66, 18.52, 12.12], [3.32, 20.19, 12.12], [3.04, 17.59, 13.01], [5.42, 15.95, 13.01], [7.0, 19.35, 13.82], [4.23, 16.77, 14.2], [3.44, 20.64, 14.91], [5.54, 18.06, 14.91], [5.27, 15.48, 15.62], [3.18, 18.06, 15.62], [4.49, 19.35, 16.34], [6.74, 16.77, 16.71], [5.68, 18.53, 17.52], [3.3, 20.17, 17.52], [3.04, 17.59, 18.38], [5.42, 15.95, 18.38], [7.0, 19.35, 19.19], [4.23, 16.77, 19.57], [3.44, 20.64, 20.28], [5.54, 18.06, 20.28], [5.27, 15.48, 21.0], [3.18, 18.06, 21.0], [4.49, 19.35, 21.71], [6.74, 16.77, 22.09], [5.68, 18.53, 22.9], [3.3, 20.17, 22.9], [3.1, 17.62, 23.82], [5.41, 15.96, 23.81], [2.02, 19.38, 24.58], [4.28, 16.81, 25.0], [3.66, 20.51, 25.55], [5.65, 18.05, 25.7], [5.34, 15.46, 26.51], [3.32, 18.11, 26.55], [4.64, 19.44, 27.19], [1.8, 16.87, 27.38], [5.83, 18.55, 28.34], [1.63, 0.02, 28.2], [1.91, 5.85, 48.42], [4.45, 4.47, 47.3], [4.39, 7.25, 46.28], [4.5, 4.39, 44.29], [4.44, 7.15, 43.27], [1.95, 5.8, 42.24], [4.45, 7.13, 40.24], [1.96, 5.78, 39.21], [4.48, 4.43, 38.18], [1.96, 5.75, 36.18], [4.49, 4.4, 35.15], [4.5, 7.1, 34.09], [4.66, 4.5, 31.53], [4.52, 7.42, 30.97], [1.96, 6.71, 29.69], [4.5, 1.72, 48.42], [2.02, 0.34, 47.3], [1.96, 3.12, 46.28], [2.06, 0.26, 44.29], [2.01, 3.02, 43.27], [4.54, 1.67, 42.24], [2.02, 3.0, 40.24], [4.55, 1.65, 39.21], [2.05, 0.3, 38.18], [4.55, 1.62, 36.18], [2.06, 0.27, 35.15], [2.03, 3.17, 33.96], [2.21, 0.32, 32.22], [2.32, 2.93, 30.73], [4.84, 1.18, 30.22], [4.18, 18.24, 48.42], [6.72, 16.86, 47.3], [6.66, 19.64, 46.28], [1.75, 16.77, 44.29], [6.71, 19.54, 43.27], [4.22, 18.19, 42.24], [6.72, 19.52, 40.24], [4.23, 18.16, 39.21], [1.74, 16.81, 38.18], [4.23, 18.14, 36.18], [1.74, 16.79, 35.15], [6.75, 19.44, 34.01], [6.4, 16.28, 31.85], [6.15, 19.12, 30.98], [3.6, 17.97, 30.13], [1.75, 14.11, 48.42], [4.29, 12.73, 47.3], [4.23, 15.51, 46.28], [4.34, 12.65, 44.29], [4.28, 15.41, 43.27], [1.79, 14.06, 42.24], [4.29, 15.39, 40.24], [1.8, 14.04, 39.21], [4.33, 12.68, 38.18], [1.8, 14.01, 36.18], [4.33, 12.66, 35.15], [4.14, 15.49, 34.12], [4.53, 12.69, 32.28], [3.9, 15.12, 30.84], [1.9, 13.29, 29.82], [4.34, 9.98, 48.42], [1.86, 8.6, 47.3], [1.8, 11.38, 46.28], [1.91, 8.52, 44.29], [1.85, 11.28, 43.27], [4.38, 9.93, 42.24], [1.86, 11.26, 40.24], [4.39, 9.91, 39.21], [1.89, 8.55, 38.18], [4.39, 9.88, 36.18], [1.9, 8.53, 35.15], [1.89, 11.28, 34.21], [2.06, 8.42, 32.31], [2.34, 11.05, 31.32], [4.88, 10.22, 30.15]], "relaxed_positions_A": [[1.65, 2.39, 7.58], [3.64, 0.19, 7.58], [5.41, 3.87, 8.55], [2.64, 1.29, 8.67], [1.84, 5.21, 9.43], [3.97, 2.53, 9.44], [5.8, 20.61, 10.25], [1.6, 2.61, 10.25], [2.91, 3.87, 10.94], [5.15, 1.29, 11.3], [4.07, 3.03, 12.12], [1.74, 4.71, 12.12], [1.45, 2.11, 13.01], [3.83, 0.47, 13.01], [0.4, 3.87, 13.82], [2.64, 1.29, 14.2], [1.86, 5.16, 14.91], [3.95, 2.58, 14.91], [3.69, 0.0, 15.62], [1.6, 2.58, 15.62], [2.91, 3.87, 16.34], [5.15, 1.29, 16.71], [4.1, 3.05, 17.52], [1.72, 4.69, 17.52], [1.45, 2.11, 18.38], [3.83, 0.47, 18.38], [0.4, 3.87, 19.19], [2.64, 1.29, 19.57], [1.86, 5.16, 20.28], [3.95, 2.58, 20.28], [3.69, 0.0, 21.0], [1.6, 2.58, 21.0], [2.91, 3.87, 21.71], [5.15, 1.29, 22.09], [4.1, 3.05, 22.9], [1.72, 4.69, 22.9], [1.47, 2.11, 23.7], [3.89, 0.49, 23.75], [5.4, 3.83, 24.53], [2.65, 1.29, 24.89], [1.72, 5.21, 25.63], [3.87, 2.64, 25.65], [3.9, 0.02, 26.4], [1.45, 2.51, 26.28], [2.7, 3.84, 27.07], [5.07, 1.42, 27.5], [3.59, 2.81, 28.32], [1.38, 4.45, 28.18], [2.18, 7.56, 7.58], [4.16, 5.35, 7.58], [5.94, 9.03, 8.55], [3.17, 6.45, 8.67], [2.36, 10.37, 9.43], [4.5, 7.69, 9.44], [4.21, 5.13, 10.25], [2.12, 7.77, 10.25], [3.43, 9.03, 10.94], [5.68, 6.45, 11.3], [4.6, 8.2, 12.12], [2.27, 9.87, 12.12], [1.98, 7.27, 13.01], [4.36, 5.63, 13.01], [0.92, 9.03, 13.82], [3.17, 6.45, 14.2], [2.39, 10.32, 14.91], [4.48, 7.74, 14.91], [4.22, 5.16, 15.62], [2.12, 7.74, 15.62], [3.43, 9.03, 16.34], [5.68, 6.45, 16.71], [4.63, 8.21, 17.52], [2.24, 9.85, 17.52], [1.98, 7.27, 18.38], [4.36, 5.63, 18.38], [0.92, 9.03, 19.19], [3.17, 6.45, 19.57], [2.39, 10.32, 20.28], [4.48, 7.74, 20.28], [4.22, 5.16, 21.0], [2.12, 7.74, 21.0], [3.43, 9.03, 21.71], [5.68, 6.45, 22.09], [4.63, 8.21, 22.9], [2.24, 9.85, 22.9], [1.97, 7.28, 23.78], [4.33, 5.61, 23.83], [5.94, 9.03, 24.61], [3.14, 6.47, 24.99], [2.37, 10.35, 25.68], [4.45, 7.76, 25.64], [4.01, 5.25, 26.58], [2.06, 7.8, 26.44], [3.4, 9.05, 27.23], [5.65, 6.42, 27.34], [4.36, 7.86, 28.29], [2.39, 10.12, 28.34], [2.7, 12.72, 7.58], [4.69, 10.52, 7.58], [6.47, 14.2, 8.55], [3.7, 11.61, 8.67], [2.89, 15.53, 9.43], [5.03, 12.85, 9.44], [4.74, 10.29, 10.25], [2.65, 12.93, 10.25], [3.96, 14.19, 10.94], [6.21, 11.61, 11.3], [5.13, 13.36, 12.12], [2.79, 15.03, 12.12], [2.51, 12.43, 13.01], [4.89, 10.79, 13.01], [1.45, 14.19, 13.82], [3.7, 11.61, 14.2], [2.92, 15.48, 14.91], [5.01, 12.9, 14.91], [4.75, 10.32, 15.62], [2.65, 12.9, 15.62], [3.96, 14.19, 16.34], [6.21, 11.61, 16.71], [5.15, 13.37, 17.52], [2.77, 15.01, 17.52], [2.51, 12.43, 18.38], [4.89, 10.79, 18.38], [1.45, 14.19, 19.19], [3.7, 11.61, 19.57], [2.92, 15.48, 20.28], [5.01, 12.9, 20.28], [4.75, 10.32, 21.0], [2.65, 12.9, 21.0], [3.96, 14.19, 21.71], [6.21, 11.61, 22.09], [5.15, 13.37, 22.9], [2.77, 15.01, 22.9], [2.5, 12.43, 23.77], [4.87, 10.78, 23.81], [6.47, 14.19, 24.59], [3.67, 11.61, 24.97], [2.92, 15.56, 25.62], [4.92, 12.96, 25.62], [4.74, 10.33, 26.52], [2.49, 13.02, 26.4], [3.9, 14.24, 27.11], [6.16, 11.67, 27.48], [4.69, 13.07, 28.24], [3.12, 15.47, 28.29], [3.23, 17.88, 7.58], [5.22, 15.68, 7.58], [7.0, 19.36, 8.55], [4.22, 16.77, 8.67], [1.31, 0.05, 9.43], [5.56, 18.02, 9.44], [5.27, 15.45, 10.25], [3.18, 18.09, 10.25], [4.49, 19.35, 10.94], [6.74, 16.77, 11.3], [5.66, 18.52, 12.12], [3.32, 20.19, 12.12], [3.04, 17.59, 13.01], [5.42, 15.95, 13.01], [7.0, 19.35, 13.82], [4.23, 16.77, 14.2], [3.44, 20.64, 14.91], [5.54, 18.06, 14.91], [5.27, 15.48, 15.62], [3.18, 18.06, 15.62], [4.49, 19.35, 16.34], [6.74, 16.77, 16.71], [5.68, 18.53, 17.52], [3.3, 20.17, 17.52], [3.04, 17.59, 18.38], [5.42, 15.95, 18.38], [7.0, 19.35, 19.19], [4.23, 16.77, 19.57], [3.44, 20.64, 20.28], [5.54, 18.06, 20.28], [5.27, 15.48, 21.0], [3.18, 18.06, 21.0], [4.49, 19.35, 21.71], [6.74, 16.77, 22.09], [5.68, 18.53, 22.9], [3.3, 20.17, 22.9], [3.08, 17.62, 23.8], [5.43, 15.96, 23.78], [2.03, 19.38, 24.56], [4.28, 16.81, 24.97], [3.67, 20.49, 25.51], [5.66, 18.05, 25.66], [5.33, 15.48, 26.47], [3.32, 18.1, 26.51], [4.64, 19.44, 27.16], [1.8, 16.87, 27.31], [5.82, 18.52, 28.3], [1.63, 0.04, 28.14], [1.9, 5.85, 48.38], [4.44, 4.47, 47.27], [4.38, 7.25, 46.25], [4.48, 4.39, 44.26], [4.43, 7.16, 43.24], [1.94, 5.81, 42.21], [4.44, 7.13, 40.21], [1.94, 5.78, 39.18], [4.47, 4.43, 38.15], [1.95, 5.76, 36.15], [4.48, 4.41, 35.12], [4.49, 7.11, 34.05], [4.67, 4.5, 31.44], [4.51, 7.42, 30.93], [1.95, 6.77, 29.61], [4.49, 1.72, 48.38], [2.01, 0.35, 47.27], [1.95, 3.13, 46.25], [2.05, 0.26, 44.26], [2.0, 3.03, 43.24], [4.53, 1.68, 42.21], [2.01, 3.0, 40.21], [4.53, 1.65, 39.18], [2.04, 0.3, 38.15], [4.54, 1.63, 36.15], [2.05, 0.28, 35.12], [2.02, 3.19, 33.91], [2.22, 0.34, 32.18], [2.32, 2.93, 30.68], [4.85, 1.17, 30.15], [4.17, 18.24, 48.38], [6.71, 16.86, 47.27], [6.65, 19.64, 46.25], [1.73, 16.78, 44.26], [6.7, 19.54, 43.24], [4.21, 18.19, 42.21], [6.71, 19.52, 40.21], [4.22, 18.17, 39.18], [1.72, 16.82, 38.15], [4.22, 18.14, 36.15], [1.73, 16.79, 35.12], [6.75, 19.42, 33.95], [6.35, 16.25, 31.76], [6.12, 19.12, 30.93], [3.58, 17.99, 30.11], [1.74, 14.11, 48.38], [4.28, 12.73, 47.27], [4.22, 15.51, 46.25], [4.32, 12.65, 44.26], [4.27, 15.42, 43.24], [1.78, 14.06, 42.21], [4.28, 15.39, 40.21], [1.79, 14.04, 39.18], [4.31, 12.69, 38.15], [1.79, 14.01, 36.15], [4.32, 12.66, 35.12], [4.12, 15.5, 34.07], [4.53, 12.7, 32.24], [3.84, 15.12, 30.79], [1.96, 13.2, 29.71], [4.33, 9.98, 48.38], [1.85, 8.6, 47.27], [1.79, 11.38, 46.25], [1.89, 8.52, 44.26], [1.84, 11.29, 43.24], [4.37, 9.93, 42.21], [1.85, 11.26, 40.21], [4.38, 9.91, 39.18], [1.88, 8.56, 38.15], [4.38, 9.89, 36.15], [1.89, 8.53, 35.12], [1.88, 11.28, 34.18], [2.04, 8.4, 32.27], [2.33, 11.04, 31.3], [4.86, 10.21, 30.12]], "largest_force_eV_per_A": 0.062}, "run_times": ["structure search with the learned potential PET-MAD and D3 (267 atoms): 503 s on 16 vCPUs (Intel Xeon).", "r²SCAN+rVV10 potentials and edges of a bulk crystal in our DFT code (12 atoms): 5 s on 16 vCPUs (AMD EPYC).", "HSE06 band edges of a bulk crystal in our DFT code (12 atoms): 39 s on 16 vCPUs (AMD EPYC).", "r²SCAN+rVV10 potentials and edges of a bulk crystal in our DFT code (3 atoms): 4 s on 16 vCPUs (AMD EPYC).", "HSE06 band edges of a bulk crystal in our DFT code (3 atoms): 5 s on 16 vCPUs (AMD EPYC).", "r²SCAN+rVV10 relaxation of a slab in our DFT code (267 atoms): 2,126 s on 60 vCPUs (AMD EPYC).", "r²SCAN+rVV10 single point of a slab in our DFT code (267 atoms): 1,006 s on 60 vCPUs (AMD EPYC).", "r²SCAN+rVV10 relaxation of a slab in our DFT code (192 atoms): 3,014 s on 16 vCPUs (Intel Xeon).", "r²SCAN+rVV10 single point of a slab in our DFT code (192 atoms): 574 s on 16 vCPUs (AMD EPYC).", "r²SCAN+rVV10 relaxation of a slab in our DFT code (75 atoms): 35 s on 16 vCPUs (AMD EPYC).", "r²SCAN+rVV10 single point of a slab in our DFT code (75 atoms): 40 s on 16 vCPUs (AMD EPYC)."]}